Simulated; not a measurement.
{"reaction": "Hf(CH3)2Cp2 + SiH3NHSiH3 → Hf(N(SiH3)2)(CH3)2Cp + CpH", "site": "SiH3NHSiH3 stands for an imide bridge. The surface is silicon nitride.", "what": "Exchange. It breaks Hf–C and H–N, and makes Hf–N and H–C.", "abbreviations": {"CpH": "cyclopentadiene, C5H6", "Cp": "cyclopentadienyl, C5H5"}, "about": "In area-selective deposition, unwanted growth often starts at a few sites or flaws of the surface that should stay bare. This is one first reaction at such a site, of a precursor, a fragment of one, an inhibitor, a co-reactant or a by-product. The second reactant is a small molecule that stands for one site of a surface, and its other groups only cap the bonds that would go on into the solid. It's free in the gas, so it lacks the solid's stiffness, crowding and neighbouring sites, and a cap that bends round and binds can set a value or a trend. Each molecule is taken as a monomer, though some dimerise, as many of Al's do. The entropies and rates are those of two free molecules, so they don't give a chance of sticking to a surface. The reaction was listed by rule, so the same pair may react faster in another way, and its molecules may never have been made. A complex may be held by a cap, and needn't be the lowest. Formulas show which atoms were joined at the start, and no multiple bonds.", "method": {"program": "PySCF 2.15.1, in Gaussian basis sets with density fitting. Elements beyond Kr have scalar-relativistic core potentials, and lighter ones no relativity.", "search": "The learned potential OrbMol-v2 searched each molecule's shapes, conformers and spins. It sought the path from random guesses with the bonds half made, and by drawing the free molecules together, and followed each saddle down on both sides. Isomers of one complex are taken to interconvert freely.", "structures": "The lowest few forms of each molecule and the lowest path's saddles were relaxed in ωB97X-D3(BJ), in def2-TZVP with def2-SVP on C and H. So were that path's intermediates, and the reactants' complex and the deepest one where the potential binds them by over 34 kJ/mol, in one whole spin. That functional also gave the harmonic vibrations (by finite differences), the dipoles, the Mayer bond orders and the Hirshfeld charges, whose free atoms are spherical, spin-restricted Hartree–Fock ones.", "energies": "Single points on those structures in def2-TZVPD, with no counterpoise correction. ωB97M-V is the main method, and each molecule has the spin that is lowest in it. Open shells are unrestricted, and so is a singlet saddle, pair's complex or molecule with a partly filled d shell, where ωB97X-D3(BJ) finds that lower. Those states were tested for stability only in that functional, from which the others start. The d⁰ molecules of Cr, Ru and Os were tested too, unless a doubt says otherwise, but are taken as open shells only where all four functionals prefer that by 8 kJ/mol or more, since exact exchange favours it. Other singlet molecules are restricted and untested. r²SCAN has no exact exchange, and usually puts barriers too low. Spin–orbit coupling is left out, but for the levels of free O, OH and halogen atoms, which are from separate first-order PBE0 runs in our DFT code.", "thermal_terms": "Ideal gases at 1 bar, of rigid rotors with unscaled harmonic vibrations, each in one conformer. The entropy of modes under about 100 cm⁻¹ is damped by Grimme's formula. All the methods share these terms.", "rates": "Transition-state theory from the free reactants over each saddle, with Eckart's tunnelling. That is in series with their meeting, as hard spheres 5 Å across, and with the products' parting, by detailed balance with such a meeting (or for a single product, with its falling apart at kT/h). They're forward rates, in the limit of high pressure, with any complex in a steady state. An error of 10 kJ/mol changes one eightfold at 300 °C. The shared entropies' error can be tenfold too, and isn't in the spread."}, "known_errors": ["Against measurements on small molecules, ωB97M-V missed three of our five marks. Its reaction enthalpies are off by 7 kJ/mol on average (8%) in 27 cases with no transition metal, which passed, and by 20 (24%) in 14 with one, which missed. Its 16 rates of abstraction are off threefold on average, which passed. Its 12 other rates are off twentyfold, and their changes between like cases by 106%, which missed. The worst are its only two of transition metals: Ti(NMe2)4 with NH3 is ten million times too slow, for no known reason, and Fe(CO)4 with H2, which changes spin, 20,000 times too fast. Its 20 activation energies are off by 7 kJ/mol (42%), which missed. In that order CCSD(T), which lacks that Ti case, is off by 6%, 16%, elevenfold, eightfold and 21%. Four more cases have no calculated rate. Nearly all the rates are of silanes and germanes, and none is of Mo, W, Ru, Rh or Ir, nor of an exchange between centres, a silylation, an addition to an oxo or a transfer of O.", "In 47 random cases with a rate, most of them small, a separate search from other random starts gave one over ten times higher in 1 (2%), by 300,000 times, and over ten times lower in 2.", "DFT refines only the potential's lowest saddle for a stage, unless that fails. ", "No site's model was checked against a measurement on a surface. So a small difference between two sites may be chance."], "molecules": {"Hf(CH3)2Cp2": {"spin": "singlet", "reacting_bonds": ["Hf–C 2.50 Å, order 0.35; summed over that group's 5 donor atoms, 1.67"], "charges_e": ["Hf +0.53"], "dipole_D": 1.9, "symmetry_number": 2}, "SiH3NHSiH3": {"spin": "singlet", "reacting_bonds": ["H–N 1.01 Å, order 0.91"], "dipole_D": 0.92, "symmetry_number": 2}, "Hf(N(SiH3)2)(CH3)2Cp": {"spin": "singlet", "reacting_bonds": ["Hf–N 2.06 Å, order 0.87"], "charges_e": ["Hf +0.65"], "dipole_D": 1.65, "symmetry_number": 1}, "CpH": {"spin": "singlet", "reacting_bonds": ["H–C 1.11 Å, order 0.92"], "dipole_D": 0.49, "symmetry_number": 2}}, "reaction_enthalpy_at_298_K_kJ_mol": {"ωB97M-V": 66.0, "PW6B95-D3(BJ)": 70.1, "PBE0-D3(BJ)": 62.4, "r²SCAN-D4": 57.8, "range": "12.3 kJ/mol, 19% of their mean size", "signs": "agree"}, "of_which_zero_point_kJ_mol": -8.3, "reaction_entropy_at_298_K_J_mol_K": 28.1, "ωB97M-V_reaction_free_energy_at_1_bar_kJ_mol": {"100 °C": 55.9, "200 °C": 53.8, "300 °C": 51.8, "400 °C": 49.9}, "paths": [{"whole_spin": "singlet", "tries": 160, "path": "The lowest found. A lower one may exist.", "stages": [{"saddle_between": "the reactants' complex and the products' complex, by descents on the potential, whose saddle is like this one", "imaginary_mode_cm-1": "1266i", "enthalpy_over_the_free_reactants_at_298_K_kJ_mol": {"ωB97M-V": 126.4, "PW6B95-D3(BJ)": 123.2, "PBE0-D3(BJ)": 113.1, "r²SCAN-D4": 110.6, "range": "15.8 kJ/mol, 13% of their mean size", "signs": "agree"}, "of_which_zero_point_kJ_mol": -7.0, "entropy_at_298_K_J_mol_K": -202.6, "parting": ["Hf–C 2.70 Å, order 0.34; summed over that group's 5 donor atoms, 0.62", "H–N 1.41 Å, order 0.26"], "forming": ["Hf–N 2.21 Å, order 0.59", "H–C 1.34 Å, order 0.56"], "charge_on_the_first_reactants_atoms_e": 0.09, "structure_Å": "Hf 0.00 0.00 0.00; C -1.37 -1.49 0.98; H -2.14 -0.95 1.56; H -0.87 -2.18 1.69; H -1.92 -2.12 0.26; C -1.78 0.86 -1.06; H -1.64 1.79 -1.63; H -2.17 0.09 -1.76; H -2.58 1.04 -0.32; C 1.20 1.04 -2.18; H 0.76 1.98 -1.84; C 0.61 0.15 -3.17; H -0.39 0.25 -3.57; C 1.54 -0.82 -3.48; H 1.39 -1.65 -4.17; C 2.70 -0.63 -2.63; H 3.67 -1.11 -2.79; C 2.51 0.61 -1.93; H 3.23 1.07 -1.25; C 0.62 0.42 2.39; H 0.59 -0.43 3.07; C 1.73 0.83 1.62; H 2.72 0.38 1.62; C 1.33 1.96 0.86; H 1.96 2.53 0.17; C -0.02 2.25 1.16; H -0.62 3.04 0.73; C -0.46 1.29 2.11; H -1.46 1.22 2.52; Si 0.22 -2.92 -1.39; H -0.97 -2.26 -1.97; H 0.99 -3.58 -2.48; H -0.20 -3.98 -0.43; N 1.23 -1.73 -0.60; H 2.09 -1.26 -1.61; Si 2.35 -2.40 0.54; H 3.60 -1.60 0.51; H 1.82 -2.41 1.93; H 2.68 -3.81 0.17"}]}], "rates": {"°C": [100, 200, 300, 400], "log10_rate_constant_cm3_per_molecule_and_s": {"ωB97M-V": [-34.1, -30.4, -27.8, -26.0], "PW6B95-D3(BJ)": [-33.7, -30.0, -27.5, -25.7], "PBE0-D3(BJ)": [-32.3, -28.9, -26.6, -25.0], "r²SCAN-D4": [-31.9, -28.6, -26.4, -24.8], "range": [2.2, 1.8, 1.4, 1.2]}, "ωB97M-V_log10_chance_per_collision": [-24.6, -20.9, -18.4, -16.6], "ωB97M-V_limited_at_300_°C_by": "a saddle", "ωB97M-V_tunnelling_factor_at_the_highest_saddle": [3.3, 2.0, 1.6, 1.4]}, "run_times": ["search over shapes, conformers and spins, with the learned potential OrbMol-v2, 2 runs (28 to 29 atoms): 153 to 193 s each on 16 vCPUs (AMD EPYC).", "ωB97X-D3(BJ) relaxations and vibrations, and single points in four functionals, in PySCF (29 atoms): 4,411 s on 8 vCPUs (AMD EPYC).", "search over shapes, conformers and spins, with the learned potential OrbMol-v2, 2 runs (10 to 11 atoms): 15 to 20 s each on 4 vCPUs (AMD EPYC).", "ωB97X-D3(BJ) relaxations and vibrations, and single points in four functionals, in PySCF, 2 runs (10 to 11 atoms): 154 s each on 4 vCPUs (AMD EPYC, Intel Xeon).", "ωB97X-D3(BJ) relaxations and vibrations, and single points in four functionals, in PySCF (28 atoms): 3,330 s on 16 vCPUs (AMD EPYC).", "search for a reaction's path, with the learned potential OrbMol-v2, 2 runs (39 atoms): 2,589 to 2,719 s each on 16 vCPUs (AMD EPYC).", "ωB97X-D3(BJ) saddle search and vibrations, and single points in four functionals, in PySCF (39 atoms): 6,142 s on 32 vCPUs (AMD EPYC)."]}